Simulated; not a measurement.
{"formula": "Sc2Ir5Ge", "space_group": "Pbam", "property": "orbital make-up of the electronic states", "method": {"name": "r²SCAN, with Löwdin's projections of the states", "program": "our DFT code", "known_error": "In our tests on 61 crystals, our DFT code and VASP agreed within 0.05 eV on a centre and 1 point on a share nine times in ten, but another choice of orbitals often changes a share by 10 to 60% of itself, and typically moves a centre by 0.1 eV, or by 0.3 for an early metal's d and 0.7 for a metal's p."}, "notes": ["Our DFT code projects the states on free atoms' orbitals, made orthogonal by Löwdin's method, and our own script averages over energy, so counts and shares are approximate.", "A shell's centre is the mean energy of the middle 80% of its filled states, over all its element's atoms, and its marks are the means around their 10% and 90% points. Its count includes its share of the bonds, so a formally empty shell has one too.", "Energies are from the Fermi level, and states are counted down to −12 eV, or −17 for Sc 3d, Ge 4s and Ge 4p. A shell may have gaps between its marks, so its centre is a mean and needn't be a level. Weight in a distant band can pull a mark far out, and the centre too.", "Densities of states are of both spins, and are converged to about 5%, except beside narrow peaks and in dips. Those at the Fermi level are averaged over about 0.1 eV, so beside a steep edge they take in its tail.", "The rest of the states lies in shells that aren't named, such as most elements' outer s, or in no orbital, as between the atoms. Most metals' empty p shells aren't projected on, so their neighbours' counts and shares take in part of that weight.", "The d shell of Sc is wide enough to take in part of the neighbours' states, so its weight in the filled states and at the Fermi level can be too high.", "These states are calculated without spin–orbit coupling, which would split Ir 5d."], "structure": {"cell": {"a": 5.474, "b": 10.911, "c": 4.029}, "sites": [["Sc", "4g", 0.1933, 0.1384, 0], ["Ir", "2b", 0, 0, 0.5], ["Ir", "4g", 0.1941, 0.3897, 0], ["Ir", "4h", 0.0559, 0.7545, 0.5], ["Ge", "2d", 0, 0.5, 0.5]], "relaxed_in": "r²SCAN", "starting_structure": "a guess, made by putting other elements into another crystal's structure, and relaxing or resizing it with learned potentials"}, "values": {"filled_shells": {"Sc 3d": {"electrons_per_atom": 1.9, "centre_eV": -2.82, "lower_mark_eV": -5.6, "upper_mark_eV": -0.6}, "Ir 5d": {"electrons_per_atom": 8.0, "centre_eV": -2.84, "lower_mark_eV": -5.1, "upper_mark_eV": -0.8}, "Ge 4s": {"electrons_per_atom": 1.4, "centre_eV": -9.69, "lower_mark_eV": -10.8, "upper_mark_eV": -3.7}, "Ge 4p": {"electrons_per_atom": 2.9, "centre_eV": -4.37, "lower_mark_eV": -6.8, "upper_mark_eV": -1.0}}, "states_at_the_fermi_level_per_eV_per_atom": 0.25, "mean_states_per_eV_per_atom_in_ranges_from_the_fermi_level": {"−1.5 to 0 eV": 1.01, "−0.3 to 0 eV": 0.47, "0 to 0.3 eV": 0.27, "0 to 1.5 eV": 0.27}, "shares_at_the_fermi_level_percent": {"Ir 5d": 62, "Sc 3d": 13, "Ge 4p": 6, "Ge 4s": 1, "the rest": 18}, "states_at_the_fermi_level_per_eV_per_atom_of_its_element": {"Sc 3d": 0.13, "Ir 5d": 0.25, "Ge 4s": 0.018, "Ge 4p": 0.13}}, "ground_state": {"method": "r²SCAN", "program": "our DFT code", "energy_above_hull_meV_per_atom": 0, "magnetic_order": "none"}, "notes_on_the_results": {"notes": ["Within 1.5 eV of the Fermi level the density of states, per eV and atom and averaged over about 0.1 eV, is highest (1.39) at the lower end of that range. Within 1.5 eV of the Fermi level it is lowest (0.060) at +1.25 eV."]}, "run_times": {"this_property": ["Our DFT code, r²SCAN single point with density of states (16 atoms, 252 k-points, 1,152-point k-mesh for the density of states): 49 s on 16 vCPUs (AMD EPYC)."]}}